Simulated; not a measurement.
{"property": "nucleation of a metal on a surface: a small cluster, flat against heaped", "metal": "Mg", "atoms": 6, "substrate": "bare RuO₂(110)", "series": ["Mg clusters on bare RuO₂(110), by the number of atoms", "Clusters of 6 atoms on bare RuO₂(110), by the metal", "Clusters of 6 Mg atoms, by the substrate"], "slab": "The slab was cut from the bulk crystal, with 3 trilayers. The lowest is held at the bulk's places. Its cell has 108 atoms. This slab's lowest state is magnetic in r²SCAN+rVV10, and more weakly so in RPBE, which wasn't checked against a measurement.", "method": "Plane-wave PAW DFT, with a dipole correction, a 3×3 k-mesh and 0.15 eV of Gaussian smearing, from which the energies are extrapolated to none. PBEsol (cutoff 510 eV) chose the structures. r²SCAN+rVV10 (570 eV) and RPBE (510 eV) relaxed those again wherever they give a value, with no wider search. All are on r²SCAN+rVV10's lattice. In the DFT code each final energy had a search for lower electronic states with collinear spins, which doesn't try every magnetic order. There is no spin–orbit, zero-point or thermal term, and no vibrations were calculated. The free atom is in each method's lowest state, which needn't be the real atom's.", "search": "The learned potentials PET-MAD-S v1.6.0 and PET-OMat-S v1.0.0 (with D3) and a third one relaxed 506 random, grown and altered starts, and any that split or came within 4.3 Å of its periodic image was dropped. PBEsol at 450 eV on a 2×2 k-mesh shifted off Γ began to relax 21 of their low structures, and went on with 5, of which 3 had the full settings. A potential also chose some of the relaxations' steps, but every structure here ends on DFT's own forces (at most 0.06 eV/Å, or 0.08 in the other relaxed methods).", "definitions": "A cluster is heaped if an atom sits on top of others, or stands over 1.2 Å above one and clearly further from the slab, so an upright one counts. Any other is called flat, and can be tilted, puckered or even three-dimensional. Either may be a saddle. One under which a bond of the slab has parted counts apart, as reacted. Reactions, alloying and defects weren't searched for. But for their difference, the energies are of the lower of flat and heaped, and a positive binding is a gain.", "known_errors": "This method missed our own marks against measurements. In r²SCAN+rVV10, dimers' binding on metals had a median error of 47% (0.09 eV; always guessing the measured median gives 34%), too strong in 6 of 14, with the right sign in 10 of 11 changes over 0.1 eV. Lone atoms' binding, nearly all on metals, had a median error of 26% (0.53 eV; always guessing the measured median gives 15%), too strong in 21 of 26, with the right sign in 48 of 62 changes over 0.1 eV. Whether the flat cluster of six is the lower gave the observed wetting in 50 of 59 pairs, and wrongly said 'wets' in 9 and 'does not wet' in 0, while guessing that metals alone are wetted gets 50. No nitride, silica or passivated face was among these. A search of twice the effort from another seed, on 25 random pairs of this sort, ended over 0.1 eV lower for 8 of 129 structures and as much higher for 1 (by at most 1.2 eV, or 11% of that one's binding against free atoms). It found 6 forms that the first hadn't, and missed 3. With a denser mesh (and a metal one layer thicker) or a wider sheet, the binding per atom of 12 clusters of four against free atoms moved by at most 0.09 eV (2%). Heaped less flat moved by at most 0.11 eV (10% of its mean size), but for one case whose new search missed the lowest heap, by 2.0 eV.", "doubts": ["Some of these results are doubtful; see the notes after them."], "energies_eV": {"heaped less flat, for the whole cluster (positive if flat is lower)": {"PBEsol": 1.94, "r²SCAN+rVV10": 1.99}, "binding per atom, against lone adatoms": {"PBEsol": -0.1, "r²SCAN+rVV10": -0.29}, "binding of the last atom, against a lone adatom": {"PBEsol": -0.32, "r²SCAN+rVV10": -0.65}, "energy per atom over the bulk metal": {"PBEsol": -1.19, "r²SCAN+rVV10": -1.42}, "binding per atom, against free atoms": {"PBEsol": 2.91, "r²SCAN+rVV10": 3.24}, "binding against two clusters, of 4 and 2 atoms": {"PBEsol": -1.19, "r²SCAN+rVV10": -1.38}, "binding against two clusters, of 3 and 3 atoms": {"PBEsol": -0.86, "r²SCAN+rVV10": -1.09}}, "agreement_on_the_sign": {"heaped less flat, for the whole cluster (positive if flat is lower)": "all 2 methods agree", "binding per atom, against lone adatoms": "all 2 methods agree"}, "changes_of_form": ["In RPBE the flat cluster reacted with the surface."], "reacted_over_the_lowest_intact_in_PBEsol_eV": -3.36, "structures_in_PBEsol": {"surface_cell_ang": [[11.25, 0.0], [-4.16, 10.45]], "flat": {"shape": "planar", "raised_atoms": 0, "distances_between_neighbours_ang": [2.8, 3.2, 3.2, 3.28, 3.29, 3.73, 3.73], "each_atom's_nearest_in_the_slab_ang": ["O 2.02, O 2.04, O 2.07", "O 1.94, O 2.06", "O 1.94, O 2.06", "O 2.02, O 2.04, O 2.07", "O 1.94, O 1.94, O 1.95", "O 2.07, O 2.07, O 2.08"], "heights_over_the_clean_slab's_highest_atom_but_H_ang": [0.86, 0.85, 0.85, 0.86, 1.11, 0.83], "largest_move_of_a_slab_atom_but_H_ang": 0.92, "bader_charge_e": 8.46, "atoms'_Hirshfeld_moments_muB": [0.0, 0.0, 0.0, 0.0, 0.0, 0.0], "moment_of_the_cell_muB": 3.4, "work_function_eV": 2.94, "binding_within_the_cluster_lifted_off_and_frozen_eV": 1.72, "binding_of_that_frozen_cluster_to_the_slab_eV": 15.75, "distance_to_its_periodic_image_ang": 4.8, "atoms_from_its_middle_ang": ["Mg 2.19 -2.41 -0.03", "Mg 3.46 0.62 -0.04", "Mg -0.70 3.44 -0.04", "Mg -3.05 1.14 -0.03", "Mg -1.73 -2.55 0.21", "Mg -0.17 -0.24 -0.06"], "nearest_slab_atoms_ang": ["O 3.59 2.42 -0.75", "O 0.93 4.23 -0.75", "O 0.17 -2.29 -0.08", "O -2.20 -0.69 -0.09", "O -2.30 -3.40 -1.45", "O -4.95 0.84 -0.73", "O 2.62 -4.29 -0.72", "O -1.39 3.61 -1.98", "O 3.87 0.05 -1.98", "O -2.74 1.54 -2.04", "O 2.44 -1.98 -2.04", "O -0.13 -0.20 -2.13", "Ru -1.20 -1.77 -2.14", "Ru -3.79 -0.15 -2.10", "Ru 1.26 -3.58 -2.10", "Ru 1.85 -0.08 -2.11", "Ru -0.75 1.68 -2.11", "Ru -0.24 5.23 -2.04", "Ru 4.96 1.71 -2.04", "O 1.21 1.78 -2.02", "Ru -3.38 3.47 -2.14", "Ru 4.47 -1.86 -2.14"]}, "heaped": {"shape": "three-dimensional", "raised_atoms": 1, "distances_between_neighbours_ang": [2.95, 3.0, 3.03, 3.03, 3.29, 3.33, 3.38, 3.48, 3.53], "each_atom's_nearest_in_the_slab_ang": ["O 1.99, O 2.10, O 2.11", "O 2.01, O 2.09, O 2.09", "O 2.00, O 2.10, O 2.12", "O 1.88, O 2.02, O 2.02", "O 2.00, O 2.09, O 2.12", "O 3.71"], "heights_over_the_clean_slab's_highest_atom_but_H_ang": [0.85, 0.83, 0.87, 0.56, 0.86, 2.67], "largest_move_of_a_slab_atom_but_H_ang": 0.58, "bader_charge_e": 6.44, "atoms'_Hirshfeld_moments_muB": [0.1, 0.1, 0.1, 0.0, 0.1, 0.2], "moment_of_the_cell_muB": 0.8, "work_function_eV": 3.31, "binding_within_the_cluster_lifted_off_and_frozen_eV": 2.05, "binding_of_that_frozen_cluster_to_the_slab_eV": 13.48, "distance_to_its_periodic_image_ang": 4.7, "atoms_from_its_middle_ang": ["Mg -1.25 2.04 -0.26", "Mg 1.41 0.04 -0.28", "Mg -3.21 -0.90 -0.23", "Mg 4.34 1.91 -0.55", "Mg -0.36 -2.72 -0.24", "Mg -0.93 -0.36 1.56"], "nearest_slab_atoms_ang": ["O 3.33 0.34 -0.80", "O -1.55 3.87 -0.98", "O -5.02 -1.27 -0.99", "O 0.08 -4.52 -0.99", "O 3.39 2.95 -1.99", "O 5.89 1.27 -1.68", "O 1.17 -0.26 -2.33", "O -0.17 -2.24 -2.27", "O 0.77 1.95 -0.87", "O -2.80 -0.48 -2.25", "O -1.45 1.53 -2.29", "O -2.38 -2.74 -0.89", "Ru -3.84 -2.16 -2.31", "Ru -1.27 -3.88 -2.30", "Ru -0.26 3.15 -2.31", "Ru 5.53 3.17 -2.41", "Ru 2.23 1.37 -2.31", "Ru 4.84 -0.44 -2.17", "Ru 1.85 -2.15 -2.35", "Ru -3.47 1.45 -2.33", "Ru -0.82 -0.35 -2.38", "O 3.59 0.51 -3.43"]}, "reacted": {"shape": "planar", "distances_between_neighbours_ang": [2.65, 2.8, 2.89, 2.93, 3.19, 3.29, 3.36], "each_atom's_nearest_in_the_slab_ang": ["O 1.92, O 1.97, O 2.03", "O 1.96, O 1.99, O 2.16, O 2.18", "O 1.97, O 2.00, O 2.11, O 2.14", "O 1.99, O 2.00, O 2.13, O 2.14", "O 1.89, O 1.96, O 2.01", "O 1.96, O 2.00, O 2.06"], "heights_over_the_clean_slab's_highest_atom_but_H_ang": [0.89, 0.82, 0.89, 1.26, 0.86, 0.73], "slab_bonds_parted": {"O–Ru": 10}, "largest_move_of_a_slab_atom_but_H_ang": 2.7, "bader_charge_e": 10.11, "atoms'_Hirshfeld_moments_muB": [0.0, 0.0, 0.0, 0.0, 0.0, 0.0], "moment_of_the_cell_muB": 3.0, "work_function_eV": 3.56, "distance_to_its_periodic_image_ang": 5.7, "atoms_from_its_middle_ang": ["Mg 0.06 -0.64 -0.02", "Mg -2.32 0.83 -0.09", "Mg -0.61 3.21 -0.02", "Mg 1.65 1.44 0.35", "Mg 3.12 -1.55 -0.05", "Mg -1.90 -3.28 -0.18"], "nearest_slab_atoms_ang": ["O 1.80 -0.50 0.79", "O -0.48 1.27 0.42", "O 2.45 -2.82 -1.39", "O -3.67 -3.80 -0.85", "O -1.80 -1.29 -0.07", "O 1.36 3.38 -0.03", "O -2.57 0.61 -2.05", "O 4.97 -1.73 -0.82", "O -1.37 -3.18 -2.16", "O -2.61 2.91 -0.62", "O 3.20 0.99 -1.06", "O -0.42 3.93 -2.03", "O -1.20 -5.38 -0.77", "Ru -1.45 2.23 -2.23", "Ru -2.56 -4.89 -2.09", "Ru 4.19 -0.55 -2.20", "Ru 1.55 1.35 -2.35", "Ru -1.98 -1.31 -2.18", "Ru 1.58 3.71 -2.00", "Ru 0.66 -3.08 -2.18", "Ru -4.78 0.50 -2.23", "O -3.98 -1.32 -2.09"]}}, "lone_adatom": {"binding_against_the_free_atom_eV": {"PBEsol": 3.01, "r²SCAN+rVV10": 3.53, "RPBE": 2.51}, "in_PBEsol": {"each_atom's_nearest_in_the_slab_ang": ["O 1.95, O 1.95, O 2.03"], "heights_over_the_clean_slab's_highest_atom_but_H_ang": [0.9], "largest_move_of_a_slab_atom_but_H_ang": 0.22, "bader_charge_e": 1.63, "atoms'_Hirshfeld_moments_muB": [0.0], "moment_of_the_cell_muB": 5.6, "work_function_eV": 4.13}}, "free_atom's_unpaired_electrons": {"PBEsol": 0.0, "r²SCAN+rVV10": 0.0, "RPBE": 0.0}, "bulk_metal_cohesive_energy_eV": {"PBEsol": 1.72, "r²SCAN+rVV10": 1.82, "RPBE": 1.33}, "clean_slab_in_PBEsol": {"work_function_eV": 5.39}, "other_runs": "Those of the lone adatom, the clean slab and the other references are in this pair's record of two atoms, and each smaller cluster's in its own.", "notes_on_the_results": {"doubts": ["With 5 and 6 Mg a learned potential gave a lower structure that came too near its periodic image, such as an endless chain, so a larger cell may hold a lower and longer shape.", "With 3, 4, 5 and 6 Mg a reacted structure lies lower in PBEsol, so the intact ones that the energies use are only metastable.", "The program questioned the state or energy of the heaped cluster of 5 in PBEsol (unconfirmed_state).", "The clean slab is magnetic in PBEsol, r²SCAN+rVV10 and RPBE, which may be an artefact, and the energies there include whatever of that magnetism the metal quenches."]}, "run_times": ["relaxations with a learned potential, and not DFT, 5 runs (114 atoms): 1 to 54 s each on one shared H100.", "search for a cluster's structures on the learned potential PET-MAD-S v1.6.0 (114 atoms): 910 s on 8 vCPUs (Intel Xeon).", "search for a cluster's structures on the learned potential PET-OMat-S v1.0.0 (114 atoms): 1,053 s on 8 vCPUs (AMD EPYC).", "PBEsol points of a first look at a cluster, in the DFT code, 10 runs (114 atoms): 13 to 19 s each on one H100.", "PBEsol points of a first look at a cluster (first steps chosen on PET-OMat-S v1.0.0, corrected to them), in the DFT code, 5 runs (114 atoms): 20 to 28 s each on one H100.", "PBEsol points of a first look at a cluster (first steps chosen on PET-MAD-S v1.6.0, corrected to them), in the DFT code, 6 runs (114 atoms): 24 to 33 s each on one H100.", "PBEsol points that relax a cluster (first steps chosen on PET-OMat-S v1.0.0, corrected to them), in the DFT code, 3 runs (114 atoms): 32 to 81 s each on one H100.", "PBEsol points that relax a cluster, in the DFT code, 2 runs (114 atoms): 35 to 42 s each on one H100.", "PBEsol points that relax a cluster, with the search for lower states (first steps chosen on PET-OMat-S v1.0.0, corrected to them), in the DFT code (114 atoms): 92 s on one H100.", "PBEsol points that relax a cluster, with the search for lower states, in the DFT code, 2 runs (114 atoms): 82 to 88 s each on one H100.", "r²SCAN+rVV10 points that relax a cluster, with the search for lower states (first steps chosen on PET-OMat-S v1.0.0, corrected to them), in the DFT code (114 atoms): 78 s on one H100.", "RPBE points that relax a cluster, with the search for lower states (first steps chosen on PET-OMat-S v1.0.0, corrected to them), in the DFT code (114 atoms): 102 s on one H100.", "PBEsol single points of a cluster lifted off its slab, with the search for lower states, in the DFT code, 2 runs (6 atoms): 9 to 12 s each on one H100.", "r²SCAN+rVV10 points that relax a cluster, with the search for lower states, in the DFT code (114 atoms): 177 s on one H100.", "RPBE points that relax a cluster, with the search for lower states, in the DFT code (114 atoms): 129 s on one H100."]}